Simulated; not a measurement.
{"formula": "Sr2Ni3N2", "space_group": "Cmce", "property": "Bader charges", "method": {"name": "r²SCAN, with Bader's analysis of the density", "program": "our DFT code", "known_error": "In our tests on over 100 crystals, our DFT code's and VASP's mean charges of an element differed by 0.01 e in the median, and by about 0.3 e at most, in perchlorates, where our DFT code's match a calculation with all the electrons."}, "notes": ["A Bader charge is not an oxidation state: in a salt it's usually smaller, and in an alloy it also counts how the atoms share the space.", "Our own script averages the atoms' charges, and gives any maximum of the density on a bond between two like atoms of a non-metal or metalloid to those atoms.", "Electrons between the atoms, as in an electride, count as an atom's unless the density has a maximum there.", "The remaining notes are on the crystal's structure and ground state.", "r²SCAN can give a metal moments that are too large, or that the real one lacks, and can choose the wrong order."], "caution": "The crystal's structure or ground state is in some doubt; see the notes after the results.", "values": {"mean_charges_e": {"Sr": 1.4, "Ni": 0.04, "N": -1.46}, "mean_basin_volumes_Å3": {"Sr": 19.4, "Ni": 19.3, "N": 12.3}}, "structure": {"cell": {"a": 7.092, "b": 9.673, "c": 7.078}, "sites": [["Sr", "8f", 0, 0.1703, 0.4074], ["Ni", "4a", 0, 0, 0], ["Ni", "8e", 0.25, 0.422, 0.25], ["N", "8f", 0, 0.0743, 0.7574]], "relaxed_in": "r²SCAN", "starting_structure": "a guess, made by putting other elements into another crystal's structure, and relaxing or resizing it with learned potentials"}, "ground_state": {"method": "r²SCAN", "program": "our DFT code", "energy_above_hull_meV_per_atom": 22, "magnetic_order": "antiferromagnetic", "kind_of_order_is_decided_in_this_method": false}, "notes_on_the_results": {"notes": ["The remaining notes are on the crystal's structure and ground state.", "The crystal's relaxation began in space group Aea2 with 14 atoms in the primitive cell, and ended within 0.03 Å of the higher symmetry of space group Cmce.", "The magnetic order is undecided, since the lowest states are too close to rank with confidence.", "Without a U, r²SCAN may turn an insulating nitride with moments into a metal: in our tests HSE06 opened a gap of over 0.3 eV in 12 of 40 such metals."]}, "run_times": {"this_property": ["Our DFT code, r²SCAN single point with Bader charges (28 atoms, 192 k-points, spin-polarised): 78 s on 16 vCPUs (AMD EPYC)."]}}